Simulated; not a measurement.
{"formula": "Cu3GaAl2Se6", "space_group": "C2", "property": "infrared spectrum", "method": {"name": "r²SCAN, from the harmonic vibrations at Γ and the Born charges", "program": "dft", "known_error": "In our tests of r²SCAN on 200 measured infrared and Raman lines of 41 crystals, half of the frequencies were within 1.6% and nine in ten within 7%, soft ones worst, but no intensity was compared with a measurement."}, "notes": ["By symmetry, the optical modes are 33A + 36B, seen in both Raman and infrared spectra.", "Only a few kinds of bond are examined in naming a mode's motion, so it may also stretch others.", "The lines are at their harmonic, transverse frequencies. Stability away from Γ wasn't calculated. Intensities are areas, averaged over directions and for a mole of the formula as it's written. A relative one has the largest as 100. Brackets give the direction of the field that is absorbed. Only the main shares of the kinetic energy are given.", "The remaining notes are on the crystal's structure and ground state.", "r²SCAN puts Cu's and Ag's filled d levels too high, so such a compound's gap is typically 0.6 to 1.1 eV too narrow, and can close."], "caution": "Some of these results are doubtful; see the notes after them.", "structure": {"cell": {"a": 7.919, "b": 11.061, "c": 12.521, "beta": 108.43}, "sites": [["Cu", "2a", 0, 0, 0], ["Cu", "2b", 0, 0.2517, 0.5], ["Cu", "4c", 0.1665, 0.5008, 0.3336], ["Cu", "4c", 0.1666, 0.75, 0.8328], ["Ga", "4c", 0.1668, 0.2505, 0.8337], ["Al", "2a", 0, 0.5005, 0], ["Al", "2b", 0, 0.7507, 0.5], ["Al", "4c", 0.1669, 1.0006, 0.3334], ["Se", "4c", 0.0822, 0.6245, 0.1665], ["Se", "4c", 0.0814, 0.8758, 0.6656], ["Se", "4c", 0.0834, 0.3765, 0.6662], ["Se", "4c", 0.0845, 0.1244, 0.1669], ["Se", "4c", 0.25, 0.3762, 0.0013], ["Se", "4c", 0.2495, 0.626, 0.5011]], "relaxed_in": "r²SCAN", "starting_structure": "a guess, made by putting other elements into another crystal's structure, and relaxing or resizing it with learned potentials"}, "values": {"infrared_active_lines": 69, "strongest_line_cm-1": 334, "its_intensity_km_per_mol": 323, "total_intensity_km_per_mol": 2538, "highest_polar_longitudinal_frequency_cm-1": 381, "lines": [{"frequency_cm-1": 48, "symmetry": "A (∥ b)", "relative_intensity": 0, "raman_active": true, "kinetic_energy": "Se 52%, Cu 32%"}, {"frequency_cm-1": 50, "symmetry": "B (⊥ b)", "relative_intensity": 0, "raman_active": true, "kinetic_energy": "Se 54%, Cu 36%"}, {"frequency_cm-1": 58, "symmetry": "B (⊥ b)", "relative_intensity": 0, "raman_active": true, "kinetic_energy": "Cu 57%, Se 41%"}, {"frequency_cm-1": 59, "symmetry": "A (∥ b)", "relative_intensity": 0, "raman_active": true, "kinetic_energy": "Cu 56%, Se 41%"}, {"frequency_cm-1": 62, "symmetry": "B (⊥ b)", "relative_intensity": 0, "raman_active": true, "kinetic_energy": "Cu 44%, Se 44%"}, {"frequency_cm-1": 62, "symmetry": "A (∥ b)", "relative_intensity": 0, "raman_active": true, "kinetic_energy": "Cu 50%, Se 42%"}, {"frequency_cm-1": 64, "symmetry": "B (⊥ b)", "relative_intensity": 0, "raman_active": true, "kinetic_energy": "Cu 52%, Se 42%"}, {"frequency_cm-1": 65, "symmetry": "A (∥ b)", "relative_intensity": 0, "raman_active": true, "kinetic_energy": "Cu 51%, Se 43%"}, {"frequency_cm-1": 65, "symmetry": "B (⊥ b)", "relative_intensity": 0, "raman_active": true, "kinetic_energy": "Cu 56%, Se 38%"}, {"frequency_cm-1": 66, "symmetry": "B (⊥ b)", "relative_intensity": 0, "raman_active": true, "kinetic_energy": "Cu 55%, Se 40%"}, {"frequency_cm-1": 77, "symmetry": "A (∥ b)", "relative_intensity": 0, "raman_active": true, "kinetic_energy": "Cu 41%, Se 40%, Ga 17%"}, {"frequency_cm-1": 78, "symmetry": "B (⊥ b)", "relative_intensity": 0, "raman_active": true, "kinetic_energy": "Se 42%, Cu 37%, Ga 16%"}, {"frequency_cm-1": 79, "symmetry": "A (∥ b)", "relative_intensity": 0, "raman_active": true, "kinetic_energy": "Se 52%, Cu 22%, Ga 15%"}, {"frequency_cm-1": 81, "symmetry": "B (⊥ b)", "relative_intensity": 0, "raman_active": true, "kinetic_energy": "Se 52%, Cu 30%"}, {"frequency_cm-1": 86, "symmetry": "A (∥ b)", "relative_intensity": 0, "raman_active": true, "kinetic_energy": "Cu 42%, Se 36%, Ga 16%"}, {"frequency_cm-1": 89, "symmetry": "B (⊥ b)", "relative_intensity": 0, "raman_active": true, "kinetic_energy": "Se 49%, Cu 32%"}, {"frequency_cm-1": 90, "symmetry": "A (∥ b)", "relative_intensity": 0, "raman_active": true, "kinetic_energy": "Se 52%, Cu 25%"}, {"frequency_cm-1": 95, "symmetry": "A (∥ b)", "relative_intensity": 0, "raman_active": true, "kinetic_energy": "Cu 63%, Se 30%"}, {"frequency_cm-1": 103, "symmetry": "B (⊥ b)", "relative_intensity": 0, "raman_active": true, "kinetic_energy": "Se 43%, Ga 25%, Cu 25%"}, {"frequency_cm-1": 105, "symmetry": "A (∥ b)", "relative_intensity": 0, "raman_active": true, "kinetic_energy": "Se 42%, Cu 31%, Ga 19%"}, {"frequency_cm-1": 107, "symmetry": "B (⊥ b)", "relative_intensity": 1, "raman_active": true, "kinetic_energy": "Se 48%, Cu 27%"}, {"frequency_cm-1": 110, "symmetry": "B (⊥ b)", "relative_intensity": 0, "raman_active": true, "kinetic_energy": "Se 52%, Cu 29%, Al 17%"}, {"frequency_cm-1": 116, "symmetry": "A (∥ b)", "relative_intensity": 0, "raman_active": true, "kinetic_energy": "Se 55%, Cu 30%"}, {"frequency_cm-1": 118, "symmetry": "B (⊥ b)", "relative_intensity": 0, "raman_active": true, "kinetic_energy": "Se 65%, Cu 21%"}, {"frequency_cm-1": 149, "symmetry": "A (∥ b)", "relative_intensity": 0, "raman_active": true, "kinetic_energy": "Cu 55%, Se 35%", "motion": "stretches Cu–Se"}, {"frequency_cm-1": 150, "symmetry": "B (⊥ b)", "relative_intensity": 0, "raman_active": true, "kinetic_energy": "Cu 51%, Se 41%", "motion": "stretches Cu–Se"}, {"frequency_cm-1": 157, "symmetry": "B (⊥ b)", "relative_intensity": 3, "raman_active": true, "kinetic_energy": "Cu 50%, Se 37%", "motion": "stretches Cu–Se"}, {"frequency_cm-1": 157, "symmetry": "A (∥ b)", "relative_intensity": 0, "raman_active": true, "kinetic_energy": "Cu 44%, Se 44%", "motion": "stretches Cu–Se"}, {"frequency_cm-1": 159, "symmetry": "B (⊥ b)", "relative_intensity": 7, "raman_active": true, "kinetic_energy": "Cu 55%, Se 35%", "motion": "stretches Cu–Se"}, {"frequency_cm-1": 160, "symmetry": "B (⊥ b)", "relative_intensity": 4, "raman_active": true, "kinetic_energy": "Cu 49%, Se 42%", "motion": "stretches Cu–Se"}, {"frequency_cm-1": 167, "symmetry": "A (∥ b)", "relative_intensity": 1, "raman_active": true, "kinetic_energy": "Se 55%, Cu 35%", "motion": "stretches Cu–Se"}, {"frequency_cm-1": 167, "symmetry": "B (⊥ b)", "relative_intensity": 0, "raman_active": true, "kinetic_energy": "Se 51%, Cu 39%", "motion": "stretches Cu–Se"}, {"frequency_cm-1": 178, "symmetry": "A (∥ b)", "relative_intensity": 0, "raman_active": true, "kinetic_energy": "Se 92%", "motion": "stretches Cu–Se"}, {"frequency_cm-1": 178, "symmetry": "B (⊥ b)", "relative_intensity": 0, "raman_active": true, "kinetic_energy": "Se 84%, Cu 16%", "motion": "stretches Cu–Se"}, {"frequency_cm-1": 180, "symmetry": "A (∥ b)", "relative_intensity": 0, "raman_active": true, "kinetic_energy": "Se 87%", "motion": "stretches Cu–Se"}, {"frequency_cm-1": 181, "symmetry": "A (∥ b)", "relative_intensity": 9, "raman_active": true, "kinetic_energy": "Se 54%, Cu 35%", "motion": "stretches Cu–Se"}, {"frequency_cm-1": 182, "symmetry": "B (⊥ b)", "relative_intensity": 1, "raman_active": true, "kinetic_energy": "Se 63%, Cu 37%", "motion": "stretches Cu–Se"}, {"frequency_cm-1": 184, "symmetry": "A (∥ b)", "relative_intensity": 0, "raman_active": true, "kinetic_energy": "Se 71%, Cu 29%", "motion": "stretches Cu–Se"}, {"frequency_cm-1": 185, "symmetry": "A (∥ b)", "relative_intensity": 0, "raman_active": true, "kinetic_energy": "Se 94%"}, {"frequency_cm-1": 187, "symmetry": "B (⊥ b)", "relative_intensity": 3, "raman_active": true, "kinetic_energy": "Se 68%, Cu 32%", "motion": "stretches Cu–Se"}, {"frequency_cm-1": 189, "symmetry": "A (∥ b)", "relative_intensity": 2, "raman_active": true, "kinetic_energy": "Se 66%, Cu 33%", "motion": "stretches Cu–Se"}, {"frequency_cm-1": 190, "symmetry": "B (⊥ b)", "relative_intensity": 10, "raman_active": true, "kinetic_energy": "Se 63%, Cu 36%", "motion": "stretches Cu–Se"}, {"frequency_cm-1": 190, "symmetry": "B (⊥ b)", "relative_intensity": 9, "raman_active": true, "kinetic_energy": "Se 65%, Cu 34%", "motion": "stretches Cu–Se"}, {"frequency_cm-1": 192, "symmetry": "A (∥ b)", "relative_intensity": 24, "raman_active": true, "kinetic_energy": "Se 66%, Cu 32%", "motion": "stretches Cu–Se"}, {"frequency_cm-1": 194, "symmetry": "B (⊥ b)", "relative_intensity": 1, "raman_active": true, "kinetic_energy": "Se 64%, Cu 32%", "motion": "stretches Cu–Se"}, {"frequency_cm-1": 194, "symmetry": "A (∥ b)", "relative_intensity": 0, "raman_active": true, "kinetic_energy": "Se 67%, Cu 31%", "motion": "stretches Cu–Se"}, {"frequency_cm-1": 198, "symmetry": "A (∥ b)", "relative_intensity": 0, "raman_active": true, "kinetic_energy": "Se 88%", "motion": "stretches Cu–Se"}, {"frequency_cm-1": 199, "symmetry": "B (⊥ b)", "relative_intensity": 0, "raman_active": true, "kinetic_energy": "Se 85%", "motion": "stretches Cu–Se"}, {"frequency_cm-1": 205, "symmetry": "B (⊥ b)", "relative_intensity": 0, "raman_active": true, "kinetic_energy": "Se 95%"}, {"frequency_cm-1": 206, "symmetry": "A (∥ b)", "relative_intensity": 0, "raman_active": true, "kinetic_energy": "Se 95%"}, {"frequency_cm-1": 210, "symmetry": "A (∥ b)", "relative_intensity": 0, "raman_active": true, "kinetic_energy": "Se 98%"}, {"frequency_cm-1": 240, "symmetry": "B (⊥ b)", "relative_intensity": 27, "raman_active": true, "kinetic_energy": "Se 50%, Ga 49%"}, {"frequency_cm-1": 240, "symmetry": "B (⊥ b)", "relative_intensity": 44, "raman_active": true, "kinetic_energy": "Ga 52%, Se 48%"}, {"frequency_cm-1": 242, "symmetry": "A (∥ b)", "relative_intensity": 0, "raman_active": true, "kinetic_energy": "Ga 54%, Se 46%"}, {"frequency_cm-1": 243, "symmetry": "A (∥ b)", "relative_intensity": 40, "raman_active": true, "kinetic_energy": "Se 52%, Ga 47%"}, {"frequency_cm-1": 245, "symmetry": "B (⊥ b)", "relative_intensity": 22, "raman_active": true, "kinetic_energy": "Se 50%, Ga 49%"}, {"frequency_cm-1": 250, "symmetry": "A (∥ b)", "relative_intensity": 9, "raman_active": true, "kinetic_energy": "Se 50%, Ga 49%"}, {"frequency_cm-1": 334, "symmetry": "A (∥ b)", "relative_intensity": 100, "raman_active": true, "kinetic_energy": "Al 73%, Se 27%", "motion": "stretches Al–Se"}, {"frequency_cm-1": 337, "symmetry": "B (⊥ b)", "relative_intensity": 26, "raman_active": true, "kinetic_energy": "Al 75%, Se 25%", "motion": "stretches Al–Se"}, {"frequency_cm-1": 343, "symmetry": "B (⊥ b)", "relative_intensity": 68, "raman_active": true, "kinetic_energy": "Al 79%, Se 21%", "motion": "stretches Al–Se"}, {"frequency_cm-1": 346, "symmetry": "A (∥ b)", "relative_intensity": 65, "raman_active": true, "kinetic_energy": "Al 81%, Se 18%", "motion": "stretches Al–Se"}, {"frequency_cm-1": 347, "symmetry": "B (⊥ b)", "relative_intensity": 39, "raman_active": true, "kinetic_energy": "Al 82%, Se 18%", "motion": "stretches Al–Se"}, {"frequency_cm-1": 351, "symmetry": "B (⊥ b)", "relative_intensity": 93, "raman_active": true, "kinetic_energy": "Al 82%, Se 17%", "motion": "stretches Al–Se"}, {"frequency_cm-1": 352, "symmetry": "A (∥ b)", "relative_intensity": 30, "raman_active": true, "kinetic_energy": "Al 82%, Se 17%", "motion": "stretches Al–Se"}, {"frequency_cm-1": 354, "symmetry": "B (⊥ b)", "relative_intensity": 74, "raman_active": true, "kinetic_energy": "Al 83%, Se 17%", "motion": "stretches Al–Se"}, {"frequency_cm-1": 362, "symmetry": "A (∥ b)", "relative_intensity": 1, "raman_active": true, "kinetic_energy": "Al 82%, Se 17%", "motion": "stretches Al–Se"}, {"frequency_cm-1": 363, "symmetry": "B (⊥ b)", "relative_intensity": 39, "raman_active": true, "kinetic_energy": "Al 84%, Se 15%", "motion": "stretches Al–Se"}, {"frequency_cm-1": 366, "symmetry": "A (∥ b)", "relative_intensity": 0, "raman_active": true, "kinetic_energy": "Al 86%", "motion": "stretches Al–Se"}, {"frequency_cm-1": 373, "symmetry": "B (⊥ b)", "relative_intensity": 28, "raman_active": true, "kinetic_energy": "Al 84%, Se 15%", "motion": "stretches Al–Se"}]}, "ground_state": {"method": "r²SCAN", "program": "dft", "energy_above_hull_meV_per_atom": 1, "magnetic_order": "none"}, "notes_on_the_results": {"notes": ["The second strongest line, at 351 cm⁻¹, is 93% as strong as the strongest, so a small error could make them change places.", "The Born charges, as means over directions and each element's atoms, are 0.84 for Cu, 2.65 for Ga, 2.55 for Al and −1.71 for Se. A line's dipole needn't follow from the mean Born charges, since their principal values run from −2.49 to −1.08 for Se."]}, "run_times": {"this_property": ["r²SCAN DFPT Γ-point phonons, permittivity and Born charges with their ground state (24 atoms, 45 k-points, 192-point k-mesh for the density and further k-points of its own for the field's response): 12 min on 16 vCPUs (AMD EPYC)."]}}